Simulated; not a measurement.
{"series": "Ordered monolayers: R–COOH → RCOO* + ½ H₂; bare Ag(111); 3.97 molecules per nm²", "what_changes": "the tail", "about": "These values are gathered from the members' own records, and the series may have further members that aren't given here. A pair of members is compared in the methods that have both. The methods disagree on it if two put it in opposite orders, each by more than any stated margin, and it's otherwise too close to tell if one is within that margin. Signs are counted likewise. A percentage is null where the mean size is within the margin. Agreement between methods doesn't show that they're right.", "quantities": [{"quantity": "the energy of the equation, per molecule, in eV", "methods_and_checks": ["Plane-wave PAW DFT in VASP 6.6.1, at 0 K with no vibrations. rev-vdW-DF2 relaxed the structures, and r²SCAN+rVV10, optB88-vdW and BEEF-vdW are single points on those. These calculations missed our marks against measured monolayers, as their changes of work function are off by 69 to 87%, mostly too negative, and their energies are unchecked. A second, harder search of 55 random layers found a packing over 0.1 eV lower for 3 of them, by up to 0.3 eV (16%). It moved their changes of work function, which depend strongly on the packing, by about 0.14 eV (12%) on average, and by up to 1.6 eV."], "members": [{"member": "R = ethyl", "rev-vdW-DF2": -0.39, "r²SCAN+rVV10": -0.61, "optB88-vdW": -0.57, "BEEF-vdW": -0.17}, {"member": "R = butyl", "rev-vdW-DF2": -0.56, "r²SCAN+rVV10": -0.76, "optB88-vdW": -0.81, "BEEF-vdW": -0.34}, {"member": "R = pentafluorophenyl", "rev-vdW-DF2": -0.75, "r²SCAN+rVV10": -1.09, "optB88-vdW": -1.06, "BEEF-vdW": -0.52}, {"member": "R = phenyl", "rev-vdW-DF2": -0.57, "r²SCAN+rVV10": -0.81, "optB88-vdW": -0.8, "BEEF-vdW": -0.32}, {"member": "R = benzyl", "rev-vdW-DF2": -0.66, "r²SCAN+rVV10": -0.91, "optB88-vdW": -0.95, "BEEF-vdW": -0.24}, {"member": "R = octyl", "rev-vdW-DF2": -0.83, "r²SCAN+rVV10": -1.05, "optB88-vdW": -1.22, "BEEF-vdW": -0.56}, {"member": "R = 11-aminoundecyl", "rev-vdW-DF2": -1.23, "r²SCAN+rVV10": -1.49, "optB88-vdW": -1.76, "BEEF-vdW": -0.67}, {"member": "R = 11-hydroxyundecyl", "rev-vdW-DF2": -1.19, "r²SCAN+rVV10": -1.45, "optB88-vdW": -1.71, "BEEF-vdW": -0.64}, {"member": "R = undec-10-enyl", "rev-vdW-DF2": -1.06, "r²SCAN+rVV10": -1.29, "optB88-vdW": -1.55, "BEEF-vdW": -0.68}, {"member": "R = undecyl", "rev-vdW-DF2": -1.06, "r²SCAN+rVV10": -1.3, "optB88-vdW": -1.56, "BEEF-vdW": -0.56}, {"member": "R = 12,12,12-trifluorododecyl", "rev-vdW-DF2": -1.21, "r²SCAN+rVV10": -1.45, "optB88-vdW": -1.76, "BEEF-vdW": -0.91}, {"member": "R = biphenyl-4-yl", "rev-vdW-DF2": -0.88, "r²SCAN+rVV10": -1.13, "optB88-vdW": -1.25, "BEEF-vdW": -0.57}, {"member": "R = dodecyl", "rev-vdW-DF2": -1.18, "r²SCAN+rVV10": -1.39, "optB88-vdW": -1.7, "BEEF-vdW": -0.88}, {"member": "R = octadecyl", "rev-vdW-DF2": -1.68, "r²SCAN+rVV10": -1.94, "optB88-vdW": -2.44, "BEEF-vdW": -0.93}], "agreement": {"margin": 0.1, "all methods": {"on_each_member's_sign": {"agree": 14, "disagree": 0}, "on_each_pair's_order": {"agree": 63, "disagree": 0, "too_close_to_tell": 28}}, "r²SCAN+rVV10 against rev-vdW-DF2": {"on_each_member's_sign": {"agree": 14, "disagree": 0}, "on_each_pair's_order": {"agree": 75, "disagree": 0, "too_close_to_tell": 16}, "mean_difference": -0.244, "mean_absolute_difference_as_percent_of_the_mean_size": 25.8, "mean_absolute_difference_in_changes_between_members_as_percent_of_their_mean_size": 8.6}, "optB88-vdW against rev-vdW-DF2": {"on_each_member's_sign": {"agree": 14, "disagree": 0}, "on_each_pair's_order": {"agree": 78, "disagree": 0, "too_close_to_tell": 13}, "mean_difference": -0.421, "mean_absolute_difference_as_percent_of_the_mean_size": 44.5, "mean_absolute_difference_in_changes_between_members_as_percent_of_their_mean_size": 45.7}, "BEEF-vdW against rev-vdW-DF2": {"on_each_member's_sign": {"agree": 14, "disagree": 0}, "on_each_pair's_order": {"agree": 65, "disagree": 0, "too_close_to_tell": 26}, "mean_difference": 0.376, "mean_absolute_difference_as_percent_of_the_mean_size": 39.7, "mean_absolute_difference_in_changes_between_members_as_percent_of_their_mean_size": 44.4}}}, {"quantity": "the change of work function, in eV", "methods_and_checks": ["Plane-wave PAW DFT in VASP 6.6.1, at 0 K with no vibrations. rev-vdW-DF2 relaxed the structures, and r²SCAN+rVV10, optB88-vdW and BEEF-vdW are single points on those. These calculations missed our marks against measured monolayers, as their changes of work function are off by 69 to 87%, mostly too negative, and their energies are unchecked. A second, harder search of 55 random layers found a packing over 0.1 eV lower for 3 of them, by up to 0.3 eV (16%). It moved their changes of work function, which depend strongly on the packing, by about 0.14 eV (12%) on average, and by up to 1.6 eV."], "members": [{"member": "R = ethyl", "rev-vdW-DF2": -0.48, "r²SCAN+rVV10": -0.41, "optB88-vdW": -0.44, "BEEF-vdW": -0.25}, {"member": "R = butyl", "rev-vdW-DF2": -0.26, "r²SCAN+rVV10": -0.18, "optB88-vdW": -0.24, "BEEF-vdW": -0.04}, {"member": "R = pentafluorophenyl", "rev-vdW-DF2": 1.05, "r²SCAN+rVV10": 1.09, "optB88-vdW": 1.09, "BEEF-vdW": 1.29}, {"member": "R = phenyl", "rev-vdW-DF2": -0.57, "r²SCAN+rVV10": -0.5, "optB88-vdW": -0.56, "BEEF-vdW": -0.35}, {"member": "R = benzyl", "rev-vdW-DF2": -0.12, "r²SCAN+rVV10": -0.05, "optB88-vdW": -0.11, "BEEF-vdW": 0.1}, {"member": "R = octyl", "rev-vdW-DF2": -0.24, "r²SCAN+rVV10": -0.17, "optB88-vdW": -0.2, "BEEF-vdW": -0.02}, {"member": "R = 11-aminoundecyl", "rev-vdW-DF2": -0.97, "r²SCAN+rVV10": -0.91, "optB88-vdW": -0.93, "BEEF-vdW": -0.73}, {"member": "R = 11-hydroxyundecyl", "rev-vdW-DF2": -0.51, "r²SCAN+rVV10": -0.45, "optB88-vdW": -0.47, "BEEF-vdW": -0.3}, {"member": "R = undec-10-enyl", "rev-vdW-DF2": 0.15, "r²SCAN+rVV10": 0.21, "optB88-vdW": 0.19, "BEEF-vdW": 0.37}, {"member": "R = undecyl", "rev-vdW-DF2": -0.09, "r²SCAN+rVV10": -0.02, "optB88-vdW": -0.06, "BEEF-vdW": 0.12}, {"member": "R = 12,12,12-trifluorododecyl", "rev-vdW-DF2": 1.03, "r²SCAN+rVV10": 1.1, "optB88-vdW": 1.07, "BEEF-vdW": 1.25}, {"member": "R = biphenyl-4-yl", "rev-vdW-DF2": -0.72, "r²SCAN+rVV10": -0.67, "optB88-vdW": -0.72, "BEEF-vdW": -0.5}, {"member": "R = dodecyl", "rev-vdW-DF2": -0.42, "r²SCAN+rVV10": -0.35, "optB88-vdW": -0.38, "BEEF-vdW": -0.2}, {"member": "R = octadecyl", "rev-vdW-DF2": -0.19, "r²SCAN+rVV10": -0.11, "optB88-vdW": -0.17, "BEEF-vdW": 0.03}], "agreement": {"margin": 0.3, "all methods": {"on_each_member's_sign": {"agree": 5, "disagree": 0, "too_close_to_tell": 9}, "on_each_pair's_order": {"agree": 57, "disagree": 0, "too_close_to_tell": 34}}, "r²SCAN+rVV10 against rev-vdW-DF2": {"on_each_member's_sign": {"agree": 8, "disagree": 0, "too_close_to_tell": 6}, "on_each_pair's_order": {"agree": 58, "disagree": 0, "too_close_to_tell": 33}, "mean_difference": 0.0657, "mean_absolute_difference_as_percent_of_the_mean_size": 13.5, "mean_absolute_difference_in_changes_between_members_as_percent_of_their_mean_size": 1.8}, "optB88-vdW against rev-vdW-DF2": {"on_each_member's_sign": {"agree": 8, "disagree": 0, "too_close_to_tell": 6}, "on_each_pair's_order": {"agree": 57, "disagree": 0, "too_close_to_tell": 34}, "mean_difference": 0.0293, "mean_absolute_difference_as_percent_of_the_mean_size": 6.0, "mean_absolute_difference_in_changes_between_members_as_percent_of_their_mean_size": 2.4}, "BEEF-vdW against rev-vdW-DF2": {"on_each_member's_sign": {"agree": 5, "disagree": 0, "too_close_to_tell": 9}, "on_each_pair's_order": {"agree": 58, "disagree": 0, "too_close_to_tell": 33}, "mean_difference": 0.222, "mean_absolute_difference_as_percent_of_the_mean_size": 45.7, "mean_absolute_difference_in_changes_between_members_as_percent_of_their_mean_size": 1.4}}}]}